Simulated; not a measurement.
{"reaction": "Rh(hfac)(CO)2 + BH3 → RhH(CO)2 + BH2OC(CF3)(CHC(CF3)(O))", "what": "Exchange of ligands in the gas: hfac on Rh changes places with H on the B of BH3.", "abbreviations": {"hfac": "hexafluoroacetylacetonate, C5HO2F6"}, "about": "One reaction of two uncharged molecules in the gas. The first is a precursor for atomic layer or chemical vapour deposition, a fragment of one or the product of its earlier exchanges, and the other a co-reactant, etchant, by-product or radical that it may meet. Such reactions run where doses overlap, and are only analogues of those on a surface. The reaction was listed by rule, so the same pair may react faster in another way, and its molecules may never have been made. Each is taken as a monomer, though some, such as BH3 and many of Al's, dimerise. Formulas show which atoms are joined, and no multiple bonds.", "method": {"program": "PySCF 2.15.1, in Gaussian basis sets with density fitting. Elements beyond Kr have scalar-relativistic core potentials, and lighter ones no relativity.", "search": "The learned potential OrbMol-v2 searched each molecule's shapes, conformers and spins. It sought the path from random guesses with the bonds half made, and by drawing the free molecules together, and followed each saddle down on both sides. Isomers of one complex are taken to interconvert freely.", "structures": "The lowest few forms of each molecule and the lowest path's saddles were relaxed in ωB97X-D3(BJ), in def2-TZVP with def2-SVP on C and H. So were that path's intermediates, and the reactants' complex and the deepest one where the potential binds them by over 34 kJ/mol, in one whole spin. That functional also gave the harmonic vibrations (by finite differences), the dipoles, the Mayer bond orders and the Hirshfeld charges, whose free atoms are spherical, spin-restricted Hartree–Fock ones.", "energies": "Single points on those structures in def2-TZVPD, with no counterpoise correction. ωB97M-V is the main method, and each molecule has the spin that is lowest in it. Open shells are unrestricted, and so is a singlet saddle, pair's complex or molecule with a partly filled d shell, where ωB97X-D3(BJ) finds that lower. Those states were tested for stability only in that functional, from which the others start. The d⁰ molecules of Cr, Ru and Os were tested too, unless a doubt says otherwise, but are taken as open shells only where all four functionals prefer that by 8 kJ/mol or more, since exact exchange favours it. Other singlet molecules are restricted and untested. r²SCAN has no exact exchange, and usually puts barriers too low. Spin–orbit coupling is left out, but for the levels of free O, OH and halogen atoms, which are from separate first-order PBE0 runs in our DFT code.", "thermal_terms": "Ideal gases at 1 bar, of rigid rotors with unscaled harmonic vibrations, each in one conformer. The entropy of modes under about 100 cm⁻¹ is damped by Grimme's formula. All the methods share these terms.", "rates": "Transition-state theory from the free reactants over each saddle, with Eckart's tunnelling. That is in series with their meeting, as hard spheres 5 Å across, and with the products' parting, by detailed balance with such a meeting (or for a single product, with its falling apart at kT/h). They're forward rates, in the limit of high pressure, with any complex in a steady state. An error of 10 kJ/mol changes one eightfold at 300 °C. The shared entropies' error can be tenfold too, and isn't in the spread."}, "known_errors": ["Against measurements on small molecules, ωB97M-V missed three of our five marks. Its reaction enthalpies are off by 7 kJ/mol on average (8%) in 27 cases with no transition metal, which passed, and by 20 (24%) in 14 with one, which missed. Its 16 rates of abstraction are off threefold on average, which passed. Its 12 other rates are off twentyfold, and their changes between like cases by 106%, which missed. The worst are its only two of transition metals: Ti(NMe2)4 with NH3 is ten million times too slow, for no known reason, and Fe(CO)4 with H2, which changes spin, 20,000 times too fast. Its 20 activation energies are off by 7 kJ/mol (42%), which missed. In that order CCSD(T), which lacks that Ti case, is off by 6%, 16%, elevenfold, eightfold and 21%. Four more cases have no calculated rate. Nearly all the rates are of silanes and germanes, and none is of Mo, W, Ru, Rh or Ir, nor of an exchange between centres, a silylation, an addition to an oxo or a transfer of O.", "In 47 random cases with a rate, most of them small, a separate search from other random starts gave one over ten times higher in 1 (2%), by 300,000 times, and over ten times lower in 2.", "DFT refines only the potential's lowest saddle for a stage, unless that fails. "], "molecules": {"Rh(hfac)(CO)2": {"spin": "singlet", "reacting_bonds": ["Rh–O 2.05 Å, order 0.37; summed over that group's 2 donor atoms, 0.74"], "charges_e": ["Rh +0.25"], "dipole_D": 1.22, "symmetry_number": 2}, "BH3": {"spin": "singlet", "reacting_bonds": ["B–H 1.20 Å, order 0.98"], "charges_e": ["B +0.18"], "dipole_D": 0.0, "symmetry_number": 6}, "RhH(CO)2": {"spin": "singlet", "reacting_bonds": ["Rh–H 1.52 Å, order 0.92"], "charges_e": ["Rh +0.08"], "dipole_D": 1.56, "symmetry_number": 1}, "BH2OC(CF3)(CHC(CF3)(O))": {"spin": "singlet", "reacting_bonds": ["B–O 1.55 Å, order 0.76; summed over that group's 2 donor atoms, 1.52"], "charges_e": ["B +0.09"], "dipole_D": 2.41, "symmetry_number": 1}}, "reaction_enthalpy_at_298_K_kJ_mol": {"ωB97M-V": 3.8, "PW6B95-D3(BJ)": -2.9, "PBE0-D3(BJ)": -3.1, "r²SCAN-D4": 14.8, "range": "17.9 kJ/mol, of values near zero", "signs": "differ"}, "of_which_zero_point_kJ_mol": 7.6, "reaction_entropy_at_298_K_J_mol_K": 49.8, "ωB97M-V_reaction_free_energy_at_1_bar_kJ_mol": {"100 °C": -15.4, "200 °C": -21.1, "300 °C": -26.9, "400 °C": -32.7}, "paths": [{"whole_spin": "singlet", "tries": 128, "path": "The lowest found. A lower one may exist.", "stages": [{"no_saddle_in_DFT": "On the potential the free reactants can fall together into an intermediate with both the old and the new bonds with no barrier. ωB97X-D3(BJ) single points at 24 places on that approach, from +2 to -73 kJ/mol over those molecules in their lowest spins, rise by 4 kJ/mol, so there may be a barrier of up to about that, but a search from their top found no saddle of this reaction."}, {"imaginary_mode_cm-1": "249i", "enthalpy_over_the_free_reactants_at_298_K_kJ_mol": {"ωB97M-V": -31.1, "PW6B95-D3(BJ)": -34.7, "PBE0-D3(BJ)": -40.9, "r²SCAN-D4": -41.7, "range": "10.6 kJ/mol, 29% of their mean size", "signs": "agree"}, "of_which_zero_point_kJ_mol": 9.8, "entropy_at_298_K_J_mol_K": -151.1, "parting": ["Rh–O 2.08 Å, order 0.32", "B–H 1.89 Å, order 0.15"], "forming": ["Rh–H 1.58 Å, order 0.76", "B–O 1.49 Å, order 0.85"], "other_bonds_between_the_two": ["Rh–B 2.29 Å, order 0.51"], "charge_on_the_first_reactants_atoms_e": 0.18, "structure_Å": "Rh 0.00 0.00 0.00; C 0.61 0.53 -1.66; O 1.03 0.85 -2.67; C -1.82 -0.56 -0.64; O -2.80 -0.94 -1.07; O 0.83 -2.69 -0.09; C 0.13 -3.33 0.78; C -0.36 -2.93 2.01; H -0.79 -3.72 2.63; C -0.47 -1.61 2.54; O -0.36 -0.52 1.98; C -0.90 -1.55 4.03; F -2.15 -2.03 4.16; F -0.88 -0.30 4.49; F -0.09 -2.30 4.79; C -0.16 -4.76 0.30; F -0.89 -4.72 -0.82; F -0.83 -5.49 1.21; F 0.99 -5.40 0.03; B 1.71 -1.52 0.16; H 2.47 -1.39 -0.75; H 2.11 -1.52 1.30; H 1.48 0.34 0.43"}], "lowest_complexes_found": [{"what": "the products' complex", "enthalpy_over_the_free_reactants_at_298_K_kJ_mol": {"ωB97M-V": -81.3, "PW6B95-D3(BJ)": -78.9, "PBE0-D3(BJ)": -85.3, "r²SCAN-D4": -86.3, "range": "7.4 kJ/mol, 9% of their mean size", "signs": "agree"}, "entropy_at_298_K_J_mol_K": -153.6, "parting": ["Rh–O 2.91 Å, order 0.05; summed over that group's 2 donor atoms, 0.09", "B–H 4.99 Å, order 0.00"], "forming": ["Rh–H 1.57 Å, order 0.85", "B–O 1.53 Å, order 0.80; summed over that group's 2 donor atoms, 1.52"], "charge_on_the_first_reactants_atoms_e": 0.17}, {"what": "an intermediate with both the old and the new bonds", "enthalpy_over_the_free_reactants_at_298_K_kJ_mol": {"ωB97M-V": -57.2, "PW6B95-D3(BJ)": -63.9, "PBE0-D3(BJ)": -72.3, "r²SCAN-D4": -64.6, "range": "15.1 kJ/mol, 23% of their mean size", "signs": "agree"}, "entropy_at_298_K_J_mol_K": -131.8, "parting": ["Rh–O 2.10 Å, order 0.21", "B–H 1.31 Å, order 0.56"], "forming": ["Rh–H 1.75 Å, order 0.40", "B–O 1.51 Å, order 0.78"], "other_bonds_between_the_two": ["Rh–B 2.36 Å, order 0.21"], "charge_on_the_first_reactants_atoms_e": 0.22}, {"what": "the reactants' complex", "enthalpy_over_the_free_reactants_at_298_K_kJ_mol": {"ωB97M-V": -35.4, "PW6B95-D3(BJ)": -37.0, "PBE0-D3(BJ)": -42.0, "r²SCAN-D4": -49.7, "range": "14.3 kJ/mol, 35% of their mean size", "signs": "agree"}, "entropy_at_298_K_J_mol_K": -133.9, "parting": ["Rh–O 2.04 Å, order 0.42; summed over that group's 2 donor atoms, 0.84", "B–H 1.20 Å, order 0.94"], "forming": ["Rh–H 2.75 Å, order 0.04", "B–O 3.27 Å, order 0.00"], "other_bonds_between_the_two": ["Rh–B 2.42 Å, order 0.38"], "charge_on_the_first_reactants_atoms_e": 0.28}]}], "rates": {"°C": [100, 200, 300, 400], "log10_rate_constant_cm3_per_molecule_and_s": {"ωB97M-V": [-10.0, -10.7, -11.2, -11.5], "PW6B95-D3(BJ)": [-9.7, -10.4, -10.9, -11.2], "PBE0-D3(BJ)": [-9.3, -9.8, -10.3, -10.8], "r²SCAN-D4": [-9.5, -9.7, -10.3, -10.7], "range": [0.7, 1.0, 0.9, 0.8]}, "ωB97M-V_log10_chance_per_collision": [-0.8, -1.6, -2.1, -2.4], "ωB97M-V_limited_at_300_°C_by": "a saddle", "ωB97M-V_tunnelling_factor_at_the_highest_saddle": [1.0, 1.0, 1.0, 1.0]}, "doubts": ["Some of these results are doubtful; see the notes after them."], "notes_on_the_results": {"doubts": ["A stage of the singlet path has no saddle in DFT, and its rate takes that stage to be no bottleneck.", "Its highest saddle lies below the free reactants in electronic energy, where transition-state theory overstates the rate."]}, "run_times": ["search over shapes, conformers and spins, with the learned potential OrbMol-v2, 4 runs (4 to 19 atoms): 12 to 94 s each on 4 vCPUs (AMD EPYC).", "ωB97X-D3(BJ) relaxations and vibrations, and single points in four functionals, in PySCF (19 atoms): 2,607 s on 32 vCPUs (Intel Xeon).", "ωB97X-D3(BJ) relaxations and vibrations, and single points in four functionals, in PySCF (4 atoms): 14 s on 4 vCPUs (AMD EPYC).", "ωB97X-D3(BJ) relaxations and vibrations, and single points in four functionals, in PySCF, 2 runs (6 to 17 atoms): 927 to 942 s each on 16 vCPUs (AMD EPYC, Intel Xeon).", "search for a reaction's path, with the learned potential OrbMol-v2, 2 runs (23 atoms): 844 to 1,150 s each on 16 vCPUs (AMD EPYC).", "ωB97X-D3(BJ) single points along a path, and a saddle search from its top, in PySCF (23 atoms): 21,460 s on 32 vCPUs (AMD EPYC).", "ωB97X-D3(BJ) saddle search and vibrations, and single points in four functionals, in PySCF (23 atoms): 3,111 s on 32 vCPUs (AMD EPYC).", "ωB97X-D3(BJ) relaxation of a complex, its vibrations, and single points in four functionals, in PySCF, 3 runs (23 atoms): 4,195 to 5,720 s each on 32 vCPUs (AMD EPYC)."]}